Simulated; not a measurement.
{"title": "Ordered monolayers of R–PO(OH)₂ (R = pentafluorophenyl) on bare RuAl(110)", "method": "Plane-wave PAW DFT in VASP 6.6.1, at 0 K with no vibrations. rev-vdW-DF2 relaxed the structures, and r²SCAN+rVV10, optB88-vdW and BEEF-vdW are single points on those. The three vdW-DFs use VASP's recommended PAW datasets at 500 eV, and r²SCAN+rVV10 harder ones at 600 eV. The single points have real-space projectors, a dipole correction and on a metal a finer mesh of k-points than the relaxations. Smearing is Gaussian, of 0.15 eV on a metal and otherwise 0.03, and energies are extrapolated to none. At each density, rigid molecules with extended chains were packed from random starts, the learned potential PET-MAD-S with D3 relaxed and varied the best of those, and DFT relaxed the lowest few. The free molecule is the lowest of up to four conformers, with its chain extended. A second search on the potential began from the lowest arrangements of the heads and their protons that it had found with ethyl tails. Where a layer seemed to lie too high it had a further start, which was built from a like layer with another tail or on a like face, or came from a longer search on the potential. Further searches started with a ring lying flat on the face, and at each density also with an upright molecule beside it. That one had to stay bound to the face.", "known_errors": "This kind of calculation missed our marks against measured monolayers, each of which was compared at its measured density, or else at the one with the lowest energy per molecule. For 33 layers the change of work function was off by 0.5 to 0.6 eV (69 to 87%, by the functional), mostly too negative, which is about as poor as guessing one value. Only 8 of those were measured from a clean face, and there rev-vdW-DF2 was off by 0.4 eV (56%). The tilts of 22 were off by 23° (109%), mostly too large. The thicknesses of 13 were off by 18%, and the densities of 18 by 19%, both mostly too small. The energies are unchecked. A second, harder search of 55 random layers found a packing over 0.1 eV lower for 3 of them, by up to 0.3 eV (16%). It moved their changes of work function, which depend strongly on the packing, by about 0.14 eV (12%) on average, and by up to 1.6 eV. Finer k-points moved 16 layers' energies by at most 0.02 eV (0.3% on average). The layer is a perfect crystal with at most three molecules in its cell, on a flat face. So small a cell can space the heads unevenly, which overstates a layer's crowding. A real layer has disordered chains, domains and pinholes, and may rebuild the face, as thiolates do on Cu, Ag and Au by binding adatoms. The search started from the stated form of the head, with acidic protons free to move, so another form may be lower. No barrier to forming the layer, or to its falling apart, was calculated. The energies leave out the entropy that a gas loses on binding, and any solvent, so they don't by themselves say which density forms. ", "face": {"name": "bare RuAl(110)", "made": "The slab was cut from the bulk crystal, with 4 atomic layers. The lowest 2 are held at the bulk's places. It keeps the lattice constants of r²SCAN+rVV10, and was relaxed again in each layer's own cell.", "caveat": "In r²SCAN+rVV10 this slab is slightly lower with weak magnetic moments, which may be an artefact of the functional."}, "molecule": {"formula": "C₆H₂F₅O₃P", "smiles": "OP(=O)(O)c1c(F)c(F)c(F)c(F)c1F", "R": "pentafluorophenyl"}, "equation": "R–PO(OH)₂ → RPO₃H* + ½ H₂", "notation": "* marks what is on the face, and a negative energy is downhill from the clean face and the gas. A tilt is from the face's normal, and the thickness runs from the clean face's highest atom to each molecule's highest, both other than H, and is averaged over the cell's molecules. The change of work function is that of the vacuum level over the face, against that under the slab.", "layers": [{"molecules_per_nm²": 3.99, "area_per_molecule_Å²": 25.1, "molecules_in_the_cell": 2, "k_points": "4×8", "energy_of_the_equation_per_molecule_eV": {"rev-vdW-DF2": -2.34, "r²SCAN+rVV10": -2.5, "optB88-vdW": -2.67, "BEEF-vdW": -1.94}, "energy_per_area_in_rev-vdW-DF2_eV_per_nm²": -9.3, "change_of_work_function_eV": {"rev-vdW-DF2": -0.42, "r²SCAN+rVV10": -0.49, "optB88-vdW": -0.38, "BEEF-vdW": -0.25}, "work_function_of_the_clean_slab_eV": {"rev-vdW-DF2": 4.95, "r²SCAN+rVV10": 4.81, "optB88-vdW": 4.92, "BEEF-vdW": 4.91}, "tilt_of_each_tail_degrees": [6, 6], "thickness_Å": 8.7, "each_molecule's_bonds_to_the_face_Å": ["O–Al 1.92, O–Al 1.95, O–Ru 2.44", "O–Ru 2.26, O–Ru 2.28"], "packings_relaxed_with_the_potential": 236, "DFT's_other_packings_above_it_eV_per_molecule": [0.03, 0.06, 0.07]}, {"molecules_per_nm²": 3.19, "area_per_molecule_Å²": 31.3, "molecules_in_the_cell": 2, "k_points": "4×8", "energy_of_the_equation_per_molecule_eV": {"rev-vdW-DF2": -2.3, "r²SCAN+rVV10": -2.48, "optB88-vdW": -2.59, "BEEF-vdW": -1.89}, "energy_per_area_in_rev-vdW-DF2_eV_per_nm²": -7.3, "change_of_work_function_eV": {"rev-vdW-DF2": -0.33, "r²SCAN+rVV10": -0.39, "optB88-vdW": -0.29, "BEEF-vdW": -0.19}, "work_function_of_the_clean_slab_eV": {"rev-vdW-DF2": 4.96, "r²SCAN+rVV10": 4.82, "optB88-vdW": 4.92, "BEEF-vdW": 4.91}, "tilt_of_each_tail_degrees": [23, 45], "thickness_Å": 7.7, "each_molecule's_bonds_to_the_face_Å": ["O–Ru 2.22, O–Ru 2.28", "O–Al 1.95, O–Al 1.98, O–Ru 2.42, O–Ru 2.50"], "packings_relaxed_with_the_potential": 236, "DFT's_other_packings_above_it_eV_per_molecule": [0.01, 0.02, 0.14, 0.15]}, {"molecules_per_nm²": 2.66, "area_per_molecule_Å²": 37.6, "molecules_in_the_cell": 2, "k_points": "4×6", "energy_of_the_equation_per_molecule_eV": {"rev-vdW-DF2": -2.24, "r²SCAN+rVV10": -2.45, "optB88-vdW": -2.37, "BEEF-vdW": -1.31}, "energy_per_area_in_rev-vdW-DF2_eV_per_nm²": -6.0, "change_of_work_function_eV": {"rev-vdW-DF2": 0.5, "r²SCAN+rVV10": 0.48, "optB88-vdW": 0.55, "BEEF-vdW": 0.67}, "work_function_of_the_clean_slab_eV": {"rev-vdW-DF2": 4.94, "r²SCAN+rVV10": 4.81, "optB88-vdW": 4.92, "BEEF-vdW": 4.91}, "tilt_of_each_tail_degrees": [99, 7], "thickness_Å": 6.4, "each_molecule's_bonds_to_the_face_Å": ["O–Al 1.82, C–Ru 2.09, C–Ru 2.16, C–Ru 2.18, C–Ru 2.20, O–Ru 2.23, O–Ru 2.43", "O–Al 1.97, O–Ru 2.18, O–Ru 2.22"], "packings_relaxed_with_the_potential": 217, "DFT's_other_packings_above_it_eV_per_molecule": [0.05, 0.13, 0.2], "doubts": ["Some of these results are doubtful; see the notes after them."], "notes_on_the_results": {"doubts": ["A ring has leant over, and binds the metal through its own carbons, so its values are unlike an upright layer's, which in BEEF-vdW is often the lower."]}}], "between_the_densities": {"molecules_per_nm²_with_the_lowest_energy_per_molecule": {"rev-vdW-DF2": 3.99, "r²SCAN+rVV10": 3.99, "optB88-vdW": 3.99, "BEEF-vdW": 3.99}, "one_density_is_within_0.05_eV_of_the_lowest_in_every_method": true, "energy_of_each_added_molecule_eV": {"from 2.66 to 3.19 per nm²": {"rev-vdW-DF2": -2.6, "r²SCAN+rVV10": -2.6, "optB88-vdW": -3.7, "BEEF-vdW": -4.8}, "from 3.19 to 3.99 per nm²": {"rev-vdW-DF2": -2.5, "r²SCAN+rVV10": -2.6, "optB88-vdW": -3.0, "BEEF-vdW": -2.1}}, "note": "An added molecule's energy is a small difference between two layers, which magnifies their errors several times."}, "structure_of_one_layer": {"molecules_per_nm²": 3.99, "cell_Å": [[-8.93, 4.21, 0.0], [-2.977, -4.21, 0.0], [0.0, 0.0, 36.0]], "atoms_Å": ["Ru -5.95 -2.10 1.00 held", "Al -4.47 0.00 1.00 held", "Ru -5.95 0.00 3.10 held", "Al -4.47 2.10 3.10 held", "Ru -5.95 2.11 5.19", "Al -7.43 -0.00 5.22", "Ru -8.93 0.00 7.34", "Al -7.44 2.11 7.24", "Ru -2.98 -2.10 1.00 held", "Al -1.49 0.00 1.00 held", "Ru -2.98 0.00 3.10 held", "Al -4.47 -2.10 3.10 held", "Ru -5.94 -2.13 5.23", "Al -4.52 -0.01 5.18", "Ru -5.99 0.02 7.37", "Al -7.45 -2.13 7.30", "Ru -8.93 2.10 1.00 held", "Al -10.42 0.00 1.00 held", "Ru 0.00 0.00 3.10 held", "Al -1.49 -2.10 3.10 held", "Ru -2.97 -2.09 5.32", "Al -1.46 0.01 5.16", "Ru -2.99 -0.01 7.17", "Al -4.55 -2.10 7.55", "Ru -5.95 2.10 1.00 held", "Al -7.44 0.00 1.00 held", "Ru -8.93 0.00 3.10 held", "Al -7.44 2.10 3.10 held", "Ru -8.95 2.10 5.22", "Al -10.40 -0.00 5.19", "Ru -2.93 -4.19 7.25", "Al -1.41 -2.04 7.55", "O -4.34 -2.30 9.45", "P -2.96 -2.62 10.00", "O -1.82 -1.77 9.43", "O -2.63 -4.16 9.68", "C -3.03 -2.47 11.79", "C -1.94 -2.07 12.57", "F -0.75 -1.79 11.99", "C -2.01 -1.95 13.95", "F -0.92 -1.57 14.66", "C -3.20 -2.24 14.61", "F -3.28 -2.13 15.95", "C -4.31 -2.66 13.88", "F -5.46 -2.97 14.51", "C -4.21 -2.78 12.49", "F -5.31 -3.23 11.84", "H -1.63 -4.33 9.76", "O -8.92 -0.06 9.60", "P -7.58 -0.55 10.13", "O -6.31 0.13 9.63", "O -7.42 -2.13 9.88", "C -7.61 -0.38 11.94", "C -8.78 -0.67 12.65", "F -9.88 -1.12 12.00", "C -8.88 -0.55 14.04", "F -10.03 -0.84 14.67", "C -7.77 -0.12 14.77", "F -7.85 0.01 16.10", "C -6.58 0.16 14.10", "F -5.49 0.55 14.80", "C -6.51 0.03 12.71", "F -5.32 0.31 12.15", "H -8.21 -2.75 9.97"]}, "run_times": ["rev-vdW-DF2 relaxation of a molecule in VASP, with the learned potential PET-MAD-S choosing the steps, 3 runs (17 atoms): 539 to 805 s each on 32 vCPUs (AMD EPYC).", "single points of a molecule in VASP, in rev-vdW-DF2, optB88-vdW, BEEF-vdW (17 atoms): 425 s on 32 vCPUs (AMD EPYC).", "single points of a molecule in VASP, in r²SCAN+rVV10 (17 atoms): 292 s on 32 vCPUs (AMD EPYC).", "rev-vdW-DF2 relaxation of a molecule in VASP, with the learned potential PET-MAD-S choosing the steps (2 atoms): 160 s on 8 vCPUs (AMD EPYC).", "single points of a molecule in VASP, in rev-vdW-DF2, optB88-vdW, BEEF-vdW (2 atoms): 206 s on 8 vCPUs (AMD EPYC).", "single points of a molecule in VASP, in r²SCAN+rVV10 (2 atoms): 183 s on 8 vCPUs (AMD EPYC).", "search over packings with the learned potential PET-MAD-S and D3, 15 runs (56 to 80 atoms): 263 to 848 s each on 32 vCPUs (AMD EPYC, Intel Xeon).", "rev-vdW-DF2 relaxation in VASP, with the learned potential PET-MAD-S choosing the steps, 11 runs (64 to 80 atoms): 1,458 to 7,288 s each on 32 vCPUs (AMD EPYC, Intel Xeon).", "rev-vdW-DF2 relaxation in VASP, with the learned potential PET-MAD-S choosing the steps, 13 runs (24 to 48 atoms): 554 to 3,373 s each on 16 vCPUs (AMD EPYC, Intel Xeon).", "single points in VASP, in rev-vdW-DF2, optB88-vdW, BEEF-vdW, 5 runs (64 to 80 atoms): 2,591 to 3,985 s each on 32 vCPUs (AMD EPYC, Intel Xeon).", "single points in VASP, in rev-vdW-DF2, optB88-vdW, BEEF-vdW, 7 runs (24 to 48 atoms): 1,461 to 4,771 s each on 16 vCPUs (AMD EPYC, Intel Xeon).", "single points in VASP, in r²SCAN+rVV10, 6 runs (32 to 80 atoms): 2,591 to 5,556 s each on 32 vCPUs (AMD EPYC, Intel Xeon).", "single points in VASP, in rev-vdW-DF2, with spin, 3 runs (64 to 80 atoms): 1,193 to 1,647 s each on 32 vCPUs (AMD EPYC, Intel Xeon).", "search over packings with the learned potential PET-MAD-S and D3, 7 runs (36 to 40 atoms): 144 to 328 s each on 16 vCPUs (AMD EPYC, Intel Xeon)."]}